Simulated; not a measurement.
{"property": "local vibrational modes of a defect", "host": "silicon", "formula": "Si", "defect": "C on a site of Si paired with Pt on a site of Si", "symbol": "C_Si–Pt_Si", "charge": "-1", "space_group_of_the_host": "Fd-3m", "series": ["Local modes of C on a site of Si paired with another defect, in silicon", "Local modes of C_Si–Pt_Si in silicon, by charge", "Local modes of C_Si–Pt_Si(-1) across hosts"], "method": "Every value is calculated by DFT, and not measured, in the plane-wave PAW program VASP 6.6.1, and is in the meta-GGA r²SCAN unless it's under another method's name. The cell has 216 sites, on the lattice of r²SCAN in our DFT code, with one mean-value k-point, a cutoff of 500 eV and the PAW files C_GW_new, Pt_sv_GW and Si. Its charge has a uniform background, and its forces no correction for that. Each run began with a rough one in PBEsol, from neutral atoms, whose mismatch in charge can set off a BRMIX warning there. The form and spin that it starts from were the lowest at this charge in HSE06, in a search of many sites, shapes and spins in our DFT code, on an earlier build, in which this charge is stable for some Fermi levels. That leaves out states whose carrier spreads into the host's bands. Such a search misses a lower form in about 4% of cases. r²SCAN relaxed that start, and moved the light atom (C#1) by ±0.02 Å along three axes. The other force constants began as the perfect supercell's in r²SCAN, with guessed springs for new bonds. Those that a local mode needs were then calculated, by further moves along it, until at least 95% of it lay along calculated moves. That analysis is by our own code. To compare methods, r²SCAN, the screened hybrid HSE06 and the GGAs PBEsol and RPBE were each set to relax the defect in a cell of 64 sites with one k-point, and to move it there along the highest of those modes, up to three (only the highest of a degenerate set), allowing for a small change in their shape. All keep that one lattice. Each method's own would change its values. There is no dispersion term, spin–orbit coupling, temperature or zero-point expansion of the lattice.", "lab_check": "For modes of heavier atoms, r²SCAN passed a check against 45 measured lines in semiconductors, with none in an oxide. It found no mode for one. Its harmonic values of the rest were 2.0% off on average and 9% at worst, and its changes between defects in one host were 8% off, with the right sign in 269 of the 270 that were over 3%. HSE06 was about 2% off, and PBEsol and RPBE 3 to 4% too low. Over both H and heavier atoms, 45 isotope shifts were 4.6% off. Most of the measured lines were read in abstracts, reviews and tables, and no mode in a gap of the host's bands was among them.", "known_error": "In four defects in silicon, a 2×2×2 k-mesh changed the local modes in this cell by at most 1.3%. But it changed the two of H beside Pt by 6% and 25%, and H beside Ag didn't converge on it, so a defect with a deep level and a soft bond can be much further off. Harder PAW files at 950 eV changed 115 defects' modes by 0.5% on average and 7% at most. Moving every atom changed three defects' by at most 0.2%. A mode near a band's edge can count as local in one cell and not in another, and one can be missed if it's weakly localised, above all in a gap, or if it lies mostly on a displaced neighbour. Under 1,000 cm⁻¹ HSE06's values, which come from its forces, are now and then rough. ", "definitions": "A local mode here lies outside the perfect crystal's phonon bands (over 1% above their top, or in a gap and 2.5% clear of them), and has at least 30% of its kinetic energy on the light atoms and their neighbours. The defect's other atoms may have modes of their own, which are given apart, and only where they were calculated and lie over 2% above the bands. The point group is that of the atoms within about 3 Å of the defect, to 0.05 Å. Modes that it makes degenerate are given as one, at their mean, since the cell's shape and its k-points can split them, and can lower the point group too. Wavenumbers are harmonic unless they're called anharmonic, and are for each element's commonest isotope. Whether a mode shows in infrared absorption or Raman scattering isn't calculated. A light atom's force constants and own wavenumbers are with every other atom held, along its three principal axes, and aren't lines of a spectrum. Its quartiles are those of the wavenumbers among which its kinetic energy along that axis is shared once all atoms move. Inside the host's bands these are rough, since they rest mostly on the perfect crystal's force constants, and are no sharp lines. A small v is a vacancy.", "structure_in_r²SCAN": {"shape": "One C lies on a 4-fold site of Si, with 3 Si at 1.93 to 1.94 Å and 1 Pt at 2.20 Å. One Pt lies 0.45 Å from a 4-fold site of Si, with 1 C at 2.20 Å and 3 Si at 2.34 to 2.39 Å. Those two atoms are 2.20 Å apart.", "point_group": "Cs, but within 0.15 Å of C3v", "atoms_Å": {"C#1": "0.000 0.000 0.000", "Si#2": "-1.038 -1.037 -1.260", "Si#3": "-1.037 1.260 1.037", "Si#4": "1.285 -1.024 1.025", "Pt#5": "1.314 1.250 -1.247"}, "largest_force_left_eV/Å": 0.008}, "electrons_in_r²SCAN": {"net_spin_μB": 1, "moments_in_the_atoms'_spheres_μB": {"Pt#5": 0.13}, "least_gap_within_one_spin_at_the_k_point_eV": 0.28, "energies_of_other_net_spins_above_it_unrelaxed_with_64_sites_and_one_k_point_eV": {"3 μB": 1.3}}, "top_of_the_host's_phonon_bands_in_r²SCAN": "519 cm⁻¹, from the force constants of a perfect cell of 216 sites.", "local_modes": [{"r²SCAN_wavenumber_cm⁻¹": 669, "degeneracy": 1, "lies": "29% above the host's phonon bands", "shares_of_its_kinetic_energy": {"C#1": 0.79, "Si#4": 0.13, "Si#2": 0.04, "Si#3": 0.04}, "moves_for_a_longest_of_1": {"C#1": "-0.84 0.36 -0.41", "Si#2": "0.12 0.03 0.09", "Si#3": "0.11 -0.08 -0.02", "Si#4": "0.18 -0.14 0.14"}, "changes_of_bonds_with_those_moves": {"C#1–Si#3": -0.59, "C#1–Si#2": -0.66, "C#1–Si#4": 1.23}, "direction_of_C#1's_move": "21° from a ⟨111⟩ direction", "isotopes_in_r²SCAN": [{"change": "¹³C in place of ¹²C at C#1", "wavenumber_cm⁻¹": 649, "shift_cm⁻¹": -20.6}, {"change": "³⁰Si in place of ²⁸Si at Si#4", "wavenumber_cm⁻¹": 667, "shift_cm⁻¹": -2.8}], "by_method_with_64_sites_and_one_k_point_cm⁻¹": {"r²SCAN": 664, "HSE06": 688, "PBEsol": 672, "RPBE": 665}, "methods'_range_as_%_of_their_mean": 3.6}, {"r²SCAN_wavenumber_cm⁻¹": 666, "degeneracy": 1, "lies": "28% above the host's phonon bands", "shares_of_its_kinetic_energy": {"C#1": 0.79, "Si#3": 0.1, "Si#2": 0.09}, "moves_for_a_longest_of_1": {"C#1": "0.03 -0.72 -0.69", "Si#2": "0.09 0.14 0.14", "Si#3": "-0.10 0.15 0.15", "Si#4": "-0.01 0.06 0.05"}, "changes_of_bonds_with_those_moves": {"C#1–Si#3": 1.09, "C#1–Si#2": -1.04}, "direction_of_C#1's_move": "2° from a ⟨110⟩ direction", "isotopes_in_r²SCAN": [{"change": "¹³C in place of ¹²C at C#1", "wavenumber_cm⁻¹": 645, "shift_cm⁻¹": -20.5}], "by_method_with_64_sites_and_one_k_point_cm⁻¹": {"r²SCAN": 669, "HSE06": 685, "PBEsol": 669, "RPBE": 669}, "methods'_range_as_%_of_their_mean": 2.4}], "light_atoms_in_r²SCAN": [{"atom": "C#1", "neighbours_Å": {"Si#3": 1.934, "Si#2": 1.934, "Si#4": 1.936, "Pt#5": 2.201}, "principal_axes": [{"axis": "0.84 -0.35 0.42", "force_constant_eV/Å²": 16.3, "own_wavenumber_cm⁻¹": 607, "quartiles_cm⁻¹": [670, 670, 670]}, {"axis": "0.04 -0.73 -0.69", "force_constant_eV/Å²": 16.1, "own_wavenumber_cm⁻¹": 604, "quartiles_cm⁻¹": [670, 670, 670]}, {"axis": "-0.55 -0.59 0.59", "force_constant_eV/Å²": 10.2, "own_wavenumber_cm⁻¹": 482, "quartiles_cm⁻¹": [460, 510, 510]}]}], "bonds_by_method_with_64_sites_and_one_k_point_Å": {"mean from C#1 to Si#3, Si#2 and Si#4": {"r²SCAN": 1.939, "HSE06": 1.934, "PBEsol": 1.936, "RPBE": 1.94}}, "host_crystal": {"primitive_cell_Å": ["0.0000 2.7221 -2.7221", "-2.7221 -2.7221 0.0000", "0.0000 2.7221 2.7221"], "supercell_matrices": {"216 sites": [[-3, -6, -3], [-3, 0, 3], [-3, 0, -3]], "64 sites": [[-2, -4, -2], [-2, 0, 2], [-2, 0, -2]]}}, "run_times": ["r²SCAN relaxation, force constants and local modes, in VASP, in the main cell (216 atoms): 9,283 s on 32 vCPUs (Intel Xeon).", "r²SCAN relaxation and displacements, in VASP, in the small cell (64 atoms): 416 s on 16 vCPUs (AMD EPYC).", "HSE06 relaxation and displacements, in VASP, in the small cell (64 atoms): 886 s on 32 vCPUs (Intel Xeon).", "PBEsol relaxation and displacements, in VASP, in the small cell (64 atoms): 345 s on 16 vCPUs (AMD EPYC).", "RPBE relaxation and displacements, in VASP, in the small cell (64 atoms): 181 s on 16 vCPUs (AMD EPYC).", "r²SCAN single point at another spin, in VASP, in the small cell (64 atoms): 87 s on 16 vCPUs (AMD EPYC)."]}